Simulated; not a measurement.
{"what": "One H atom of 5 eV hits amorphous SiO₂ with 4.1 Si–CH₃ per nm², along the normal, as an ion from a plasma would", "aimed_at": "a point 0.1 Å from the highest Si atom", "series": "Other records change one of the energy, the projectile, the angle, the aim and the surface.", "method": "Born–Oppenheimer dynamics on r²SCAN forces from plane-wave PAW DFT in VASP, at a cutoff of 400 eV, with the PAW files O_GW_new, Si_GW, H_GW and C_GW_new, the Γ point, Gaussian smearing of 0.08 eV and no dipole correction. Our script moved the atoms by velocity Verlet, with a varying time step. The slab was relaxed in r²SCAN, to forces of 0.09 eV/Å, and starts at rest, with no thermal or zero-point motion. The H arrives as a neutral atom with 5 eV far from the surface, and stands for an ion that has been neutralised on its way in. It starts spin-polarised, and the total spin is free to change. The atoms at the slab's back are on weak springs, with friction and a mass of at least 16 daltons, so that they take up the shock as a deep solid would. Atoms over 6.8 Å to the side of the first contact have a weaker friction, which takes up what would have spread sideways, unless the projectile has touched them or they're off their sites. Spin-polarised states are tried as atoms come loose. They're also tried every 70 steps while a bond is broken. From 17 fs on, up to 32 more trials come every four steps while a recoil of B, C, N, O, S, Se, Mo or W that has been torn from its bonds has no moment, or has come back with a high spin (when a lower one is tried), and up to 20 of them every ten steps while a bond is broken and there's no spin. A torn recoil counts as loose. If a trial's state is lower, and the atom or group that gains the moment is loose, that gets the difference back as motion, having been pulled back by too high a state. Otherwise the difference is lost. Whatever comes clear of the slab is taken out of the cell, and its energy is corrected for the rest of its way by calculating it and the slab apart. The run ends 60 fs after the last atom had 1 eV or was on its way out, or at a limit of time or steps. It goes on for up to 510 fs after the hardest collision while a halogen, or a projectile heavier than He, is driven in and most of the energy is potential, since it may then rebound. If a bond has changed, an atom other than H is over 2 Å from its place, or the slab has gained or lost an atom, it's then relaxed with its back held, which is a sudden quench.", "surface": "The slab was cut from a glass that the learned potential PET-MAD-S 1.6 quenched from the melt, and that r²SCAN+rVV10 relaxed to zero stress. Its lower part is held, and the cut bonds there are capped with H or OH. That potential chose which silanols to condense, and annealed the top, and r²SCAN+rVV10 then chose among several forms. CH₃ took the place of every silanol's OH, and one Si bears two. This is one patch of 1.5 nm² of one glass, whose sites differ from each other and from other patches'. It has strained small rings, and hollows about 5 Å deep. Its CH₃ are crowded, so taking one off can also release strain. For this impact it was repeated sideways, to 2 times the area. The cell is Si₅₈C₁₂O₁₀₈H₄₈, over 290 Å², and 11.3 Å thick. Here only 38 atoms count as its back, and the rest are free.", "known_errors": "This is one trajectory, and no yield or mean. The first collision changes smoothly with the aim and the energy, but what leaves and what damage stays can change wholly with a shift of a few tenths of an Å, as a real surface's vibrations would bring. The surface is undamaged, where one under a plasma is soon disordered. The electrons stay in their ground state, so an ion's neutralisation energy and any heating of the electrons are left out. Along the part of its path that lies no more than 1 Å outside the slab, Lindhard and Scharff's formula puts the projectile's loss to them at 0.4 eV (9% of its energy), which is only a rough guide for so slow an atom, and ignores the slab's gap, which should lessen it. The usual cells' sizes and frictions were tested with the learned potential NEP89 and a ZBL repulsion, on 780 impacts of Ar at 25 to 75 eV on 13 surfaces, against cells of about 800 to 1,500 atoms, which for the amorphous ones were wider but no deeper. The projectile's fate was the same in 97%, and the energy that it kept differed by a mean 0.4% of the impact's. Where either cell lost an atom off its top, both lost as many in about 70%. The counts of broken bonds differed by 28% of their mean. This sort of impact hasn't been checked against measurements.", "depths": "Depths count down from the host's top, which is the highest atom of its own elements in the slab at rest, outside any loose molecule, and are negative above that. Bonds are judged by distance.", "first_atoms_near_the_line_of_flight_in_r²SCAN": [{"atom": "H", "depth_Å": -1.7, "off_the_line_by_Å": 1.28, "bonded_to": "1 C", "its_shortest_bond_Å": 1.1, "Bader_charge_e": 0.07}, {"atom": "C", "depth_Å": -0.78, "off_the_line_by_Å": 1.4, "bonded_to": "1 Si and 3 H", "its_shortest_bond_Å": 1.09, "Bader_charge_e": -0.89}, {"atom": "H", "depth_Å": -1.06, "off_the_line_by_Å": 1.84, "bonded_to": "1 C", "its_shortest_bond_Å": 1.1, "Bader_charge_e": 0.05}, {"atom": "Si", "depth_Å": 0.43, "off_the_line_by_Å": 0.1, "bonded_to": "1 C and 3 O", "its_shortest_bond_Å": 1.63, "Bader_charge_e": 3.09}], "outcome_in_r²SCAN": "The H is reflected, and keeps 4.45 eV (89.0% of its energy). Nothing else leaves within 83 fs. No bond is left broken or new.", "the_trajectory_in_r²SCAN": {"fs": 83, "steps": 117, "the_projectile's_greatest_depth_Å": -0.66, "its_closest_approaches_Å": {"C": 1.61, "H": 1.33, "O": 1.46, "Si": 1.17}, "what_came_clear": [{"what": "H", "through": "the top", "clear_after_fs": 23, "kinetic_energy_far_away_eV": 4.45, "degrees_from_the_normal": 43, "turned_by_degrees": 137, "cost_of_the_rest_of_its_way_when_taken_out_eV": 0.03}], "greatest_kinetic_energy_of_one_of_the_slab's_atoms_eV": {"O": {"in_the_trajectory": 0.11, "from_a_head-on_collision_of_two_free_atoms": 1.12}, "Si": {"in_the_trajectory": 0.16, "from_a_head-on_collision_of_two_free_atoms": 0.67}, "C": {"in_the_trajectory": 0.09, "from_a_head-on_collision_of_two_free_atoms": 1.43}, "H": {"in_the_trajectory": 0.06, "from_a_head-on_collision_of_two_free_atoms": 5.0}}, "where_the_energy_is_at_the_end_eV": {"the_motion_of_all_that_left": 4.45, "the_motion_of_all_that_stayed": 0.22, "potential_energy": 0.27, "taken_up_by_friction": 0.01, "lost_in_changes_of_electronic_state": 0.0, "lost_by_the_total's_error": 0.04}, "some_steps": {"columns": ["fs", "the projectile's depth, Å", "its kinetic energy, eV", "its nearest atom, Å", "the slab's kinetic energy, eV", "the potential energy, eV"], "rows": [[0.3, -4.23, 5.01, "H 2.84", 0.0, -0.01], [2.3, -3.6, 5.0, "H 2.30", 0.0, -0.01], [4.4, -2.98, 4.95, "H 1.81", 0.0, 0.03], [6.4, -2.35, 4.72, "H 1.45", 0.0, 0.26], [8.5, -1.74, 4.19, "H 1.34", 0.01, 0.77], [10.7, -1.14, 3.57, "Si 1.58", 0.07, 1.33], [13.6, -0.66, 0.79, "Si 1.17", 0.2, 3.99], [14.1, -0.66, 1.09, "Si 1.20", 0.25, 3.64], [16.9, -1.06, 3.74, "O 1.68", 0.38, 0.84], [19.2, -1.52, 4.34, "O 2.12", 0.31, 0.3], [21.4, -1.98, 4.47, "O 2.65", 0.25, 0.24], [62.2, null, null, null, 0.27, 0.24]]}}, "the_hardest_collision": {"about": "The step with the greatest force on the projectile, before anything had left. Its potential energy counts from the slab at rest and the projectile far away, and is a single point in each method on r²SCAN's structures.", "fs": 13.6, "depth_Å": -0.66, "nearest_atom": "Si", "distance_Å": 1.17, "r²SCAN_force_eV_per_Å": 14.1, "the_projectile's_kinetic_energy_eV": 0.79, "potential_energy_eV": {"r²SCAN": 3.99, "r²SCAN+rVV10": 3.97, "PBEsol": 3.81, "RPBE": 4.17}, "the_methods'_spread": "0.36 eV, which is 7% of the impact's energy"}, "starting_structure": {"about": "36 atoms at and beneath the first contact, relaxed in r²SCAN. All places are in Cartesian Å, with x and y from the aim, and z from the host's top. The line of flight crosses x = y = 0 at z = -0.43.", "cell": [[11.864, 12.041, 0.0], [-12.232, 12.041, 0.0], [0.0, 0.0, 25.3]], "r²SCAN_gap_on_these_k-points_eV": 6.16, "atoms": ["H -0.06 -1.28 1.70", "H -4.06 -0.67 1.36", "H 1.56 -0.99 1.06", "C 0.54 -1.29 0.78", "H 0.58 -2.31 0.40", "H -1.70 -2.71 0.37", "C -4.31 -0.54 0.30", "H -4.68 0.48 0.18", "O 0.73 1.33 0.00", "O -1.69 0.29 -0.42", "Si -0.09 -0.03 -0.43", "O 2.87 2.91 -0.53", "C -1.95 -2.43 -0.66", "H -3.12 3.70 -0.72", "H -4.33 2.42 -0.72", "Si -2.85 -0.83 -0.80", "Si 1.79 1.86 -1.09", "H -2.51 -3.22 -1.13", "H -1.03 -2.36 -1.23", "O -1.03 4.52 -1.58", "O 2.57 0.53 -1.67", "O 0.27 -0.42 -2.02", "O -0.70 -4.89 -2.05", "O 0.93 2.65 -2.21", "O -3.37 -0.74 -2.36", "Si 0.03 3.92 -2.67", "Si 1.76 -0.48 -2.69", "O 2.26 -2.04 -2.81", "Si -3.77 0.37 -3.44", "O -2.42 -3.54 -3.63", "O -2.43 1.27 -3.67", "Si 1.91 -3.33 -3.75", "O 0.29 -3.42 -3.87", "O -0.71 3.33 -3.98", "O 1.94 0.21 -4.17", "Si -2.20 2.77 -4.21"]}, "run_times": ["r²SCAN relaxation in VASP, 2 runs (226 atoms): 3,784 to 5,189 s each on 32 vCPUs (AMD EPYC).", "single points of a free atom or molecule in VASP, in several spin states (r²SCAN) (1 atoms): 30 s on 16 vCPUs (AMD EPYC).", "a leg of a r²SCAN trajectory in VASP, 7 runs (227 atoms): 5,389 to 12,164 s each on 32 vCPUs (AMD EPYC, Intel Xeon).", "single points in VASP (r²SCAN, r²SCAN+rVV10, PBEsol, RPBE), 2 runs (226 to 227 atoms): 1,049 to 1,501 s each on 32 vCPUs (AMD EPYC, Intel Xeon).", "single points of a free atom or molecule in VASP, in several spin states (r²SCAN, r²SCAN+rVV10, PBEsol, RPBE) (1 atoms): 65 s on 16 vCPUs (AMD EPYC).", "r²SCAN single point in VASP, with Bader's charges by critic2 (226 atoms): 591 s on 32 vCPUs (Intel Xeon)."]}